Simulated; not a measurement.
{"title": "Ordered monolayers of R–SH (R = octyl) on bare θ-TaN(0001), ending in Ta", "method": "Plane-wave PAW DFT in VASP 6.6.1, at 0 K with no vibrations. rev-vdW-DF2 relaxed the structures, and r²SCAN+rVV10, optB88-vdW and BEEF-vdW are single points on those. The three vdW-DFs use VASP's recommended PAW datasets at 500 eV, and r²SCAN+rVV10 harder ones at 600 eV. The single points have real-space projectors, a dipole correction and on a metal a finer mesh of k-points than the relaxations. Smearing is Gaussian, of 0.15 eV on a metal and otherwise 0.03, and energies are extrapolated to none. At each density, rigid molecules with extended chains were packed from random starts, the learned potential PET-MAD-S with D3 relaxed and varied the best of those, and DFT relaxed the lowest few. The free molecule is the lowest of up to four conformers, with its chain extended.", "known_errors": "This kind of calculation missed our marks against measured monolayers, each of which was compared at its measured density, or else at the one with the lowest energy per molecule. For 33 layers the change of work function was off by 0.5 to 0.6 eV (69 to 87%, by the functional), mostly too negative, which is about as poor as guessing one value. Only 8 of those were measured from a clean face, and there rev-vdW-DF2 was off by 0.4 eV (56%). The tilts of 22 were off by 23° (109%), mostly too large. The thicknesses of 13 were off by 18%, and the densities of 18 by 19%, both mostly too small. The energies are unchecked. A second, harder search of 55 random layers found a packing over 0.1 eV lower for 3 of them, by up to 0.3 eV (16%). It moved their changes of work function, which depend strongly on the packing, by about 0.14 eV (12%) on average, and by up to 1.6 eV. Finer k-points moved 16 layers' energies by at most 0.02 eV (0.3% on average). The layer is a perfect crystal with at most three molecules in its cell, on a flat face. So small a cell can space the heads unevenly, which overstates a layer's crowding. A real layer has disordered chains, domains and pinholes, and may rebuild the face, as thiolates do on Cu, Ag and Au by binding adatoms. The search started from the stated form of the head, with acidic protons free to move, so another form may be lower. No barrier to forming the layer, or to its falling apart, was calculated. The energies leave out the entropy that a gas loses on binding, and any solvent, so they don't by themselves say which density forms. ", "face": {"name": "bare θ-TaN(0001), ending in Ta", "made": "The slab was cut from the bulk crystal, with 7 atomic layers, and Ta outermost on both sides. The lowest 3 are held at the bulk's places. It keeps the lattice constants of r²SCAN+rVV10, and was relaxed again in each layer's own cell.", "caveat": "θ-TaN has the structure of WC, and isn't the usual hexagonal phase, ε. Barrier films are mostly cubic or amorphous.", "known_error": "The values are for the face as it was prepared, unless a doubt says otherwise."}, "molecule": {"formula": "C₈H₁₈S", "smiles": "SCCCCCCCC", "R": "octyl"}, "equation": "R–SH → RS* + ½ H₂", "notation": "* marks what is on the face, and a negative energy is downhill from the clean face and the gas. A tilt is from the face's normal, and the thickness runs from the clean face's highest atom to each molecule's highest, both other than H, and is averaged over the cell's molecules. The change of work function is that of the vacuum level over the face, against that under the slab.", "layers": [{"molecules_per_nm²": 5.38, "area_per_molecule_Å²": 18.6, "molecules_in_the_cell": 2, "k_points": "6×9", "energy_per_area_in_rev-vdW-DF2_eV_per_nm²": -17.7, "work_function_of_the_clean_slab_eV": {"rev-vdW-DF2": 5.29, "r²SCAN+rVV10": 5.24, "optB88-vdW": 5.27, "BEEF-vdW": 5.25}, "tilt_of_each_tail_degrees": [27, 29], "thickness_Å": 10.7, "gauche_bonds_within_the_cell's_tails": 0, "each_molecule's_bonds_to_the_face_Å": ["S–Ta 2.45, S–Ta 2.53, S–Ta 2.71"], "packings_relaxed_with_the_potential": 80, "DFT's_other_packings_above_it_eV_per_molecule": [0.06, 0.13]}, {"molecules_per_nm²": 4.48, "area_per_molecule_Å²": 22.3, "molecules_in_the_cell": 1, "k_points": "9×9", "energy_per_area_in_rev-vdW-DF2_eV_per_nm²": -16.0, "work_function_of_the_clean_slab_eV": {"rev-vdW-DF2": 5.31, "r²SCAN+rVV10": 5.25, "optB88-vdW": 5.27, "BEEF-vdW": 5.26}, "tilt_of_each_tail_degrees": [42], "thickness_Å": 9.6, "gauche_bonds_within_the_cell's_tails": 0, "each_molecule's_bonds_to_the_face_Å": ["S–Ta 2.45, S–Ta 2.46, S–Ta 2.73"], "packings_relaxed_with_the_potential": 55, "DFT's_other_packings_above_it_eV_per_molecule": [0.02, 0.03]}, {"molecules_per_nm²": 3.84, "area_per_molecule_Å²": 26.0, "molecules_in_the_cell": 2, "k_points": "4×8", "energy_per_area_in_rev-vdW-DF2_eV_per_nm²": -13.5, "work_function_of_the_clean_slab_eV": {"rev-vdW-DF2": 5.29, "r²SCAN+rVV10": 5.24, "optB88-vdW": 5.26, "BEEF-vdW": 5.25}, "tilt_of_each_tail_degrees": [39, 53], "thickness_Å": 8.7, "gauche_bonds_within_the_cell's_tails": 0, "packings_relaxed_with_the_potential": 80, "DFT's_other_packings_above_it_eV_per_molecule": [0.0]}], "between_the_densities": {"molecules_per_nm²_with_the_lowest_energy_per_molecule": {"rev-vdW-DF2": 4.48, "r²SCAN+rVV10": 4.48, "optB88-vdW": 4.48, "BEEF-vdW": 3.84}, "one_density_is_within_0.05_eV_of_the_lowest_in_every_method": true, "note": "An added molecule's energy is a small difference between two layers, which magnifies their errors several times."}, "structure_of_one_layer": {"molecules_per_nm²": 4.48, "cell_Å": [[2.537, 4.395, 0.0], [-5.075, 0.0, 0.0], [0.0, 0.0, 42.0]], "atoms_Å": ["Ta -2.54 1.47 1.00 held", "N -1.69 2.93 2.44 held", "Ta -2.54 1.47 3.88 held", "N -1.69 2.93 5.33", "Ta -2.54 1.47 6.78", "N -1.69 2.93 8.24", "Ta -2.55 1.42 9.67", "Ta 0.00 0.00 1.00 held", "N 0.85 1.47 2.44 held", "Ta 0.00 0.00 3.88 held", "N 0.85 1.47 5.33", "Ta 0.00 -0.00 6.78", "N 0.84 1.48 8.20", "Ta -0.01 0.05 9.67", "Ta 0.00 2.93 1.00 held", "N -1.69 0.00 2.44 held", "Ta 0.00 2.93 3.88 held", "N -1.69 -0.00 5.33", "Ta -0.00 2.93 6.78", "N -1.70 -0.01 8.21", "Ta 0.02 2.93 9.69", "S -2.01 2.94 11.53", "C -0.38 2.88 12.47", "C -0.48 1.79 13.52", "C 0.81 1.62 14.31", "C 0.70 0.56 15.41", "C 2.00 0.37 16.18", "C 1.91 -0.65 17.32", "C 3.22 -0.80 18.09", "C 3.15 -1.81 19.23", "H -0.23 3.89 12.88", "H 0.51 2.62 11.82", "H -0.74 0.84 13.02", "H -1.32 2.03 14.21", "H 1.11 2.58 14.76", "H 1.62 1.35 13.61", "H 0.38 -0.40 14.97", "H -0.10 0.85 16.12", "H 2.80 0.06 15.48", "H 2.32 1.34 16.60", "H 1.11 -0.36 18.02", "H 1.61 -1.63 16.91", "H 3.52 0.19 18.48", "H 4.02 -1.10 17.38", "H 2.87 -2.81 18.86", "H 4.12 -1.91 19.75", "H 2.40 -1.51 19.98"]}, "run_times": ["rev-vdW-DF2 relaxation of a molecule in VASP, with the learned potential PET-MAD-S choosing the steps, 2 runs (27 atoms): 268 to 273 s each on 32 vCPUs (AMD EPYC).", "single points of a molecule in VASP, in rev-vdW-DF2, optB88-vdW, BEEF-vdW (27 atoms): 271 s on 32 vCPUs (AMD EPYC).", "single points of a molecule in VASP, in r²SCAN+rVV10 (27 atoms): 659 s on 32 vCPUs (AMD EPYC).", "rev-vdW-DF2 relaxation of a molecule in VASP, with the learned potential PET-MAD-S choosing the steps (2 atoms): 160 s on 8 vCPUs (AMD EPYC).", "single points of a molecule in VASP, in rev-vdW-DF2, optB88-vdW, BEEF-vdW (2 atoms): 206 s on 8 vCPUs (AMD EPYC).", "single points of a molecule in VASP, in r²SCAN+rVV10 (2 atoms): 183 s on 8 vCPUs (AMD EPYC).", "search over packings with the learned potential PET-MAD-S and D3, 2 runs (87 to 101 atoms): 339 to 484 s each on 32 vCPUs (AMD EPYC, Intel Xeon).", "rev-vdW-DF2 relaxation in VASP, with the learned potential PET-MAD-S choosing the steps, 6 runs (87 to 101 atoms): 1,700 to 5,932 s each on 32 vCPUs (AMD EPYC, Intel Xeon).", "rev-vdW-DF2 relaxation in VASP, with the learned potential PET-MAD-S choosing the steps, 10 runs (21 to 49 atoms): 993 to 2,890 s each on 16 vCPUs (AMD EPYC, Intel Xeon).", "single points in VASP, in rev-vdW-DF2, optB88-vdW, BEEF-vdW, 2 runs (87 to 101 atoms): 2,175 to 3,802 s each on 32 vCPUs (AMD EPYC).", "single points in VASP, in r²SCAN+rVV10, 6 runs (21 to 101 atoms): 1,823 to 8,227 s each on 32 vCPUs (AMD EPYC, Intel Xeon).", "single points in VASP, in rev-vdW-DF2, with spin, 2 runs (87 to 101 atoms): 1,219 to 1,866 s each on 32 vCPUs (AMD EPYC, Intel Xeon).", "single points in VASP, in rev-vdW-DF2, optB88-vdW, BEEF-vdW, 4 runs (21 to 49 atoms): 1,378 to 3,958 s each on 16 vCPUs (AMD EPYC).", "search over packings with the learned potential PET-MAD-S and D3 (47 atoms): 256 s on 16 vCPUs (AMD EPYC).", "single points in VASP, in rev-vdW-DF2, with spin (47 atoms): 1,090 s on 16 vCPUs (AMD EPYC)."]}